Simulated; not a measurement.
{"subject": "Diffusion of the Si vacancy along the coincidence interface of tetragonal MoSi2(110) with TiN(001)", "series": ["Vacancies, alone or with a guest, diffusing along the coincidence interface of tetragonal MoSi2(110) with TiN(001), in which the moving element changes", "Diffusion of the Si vacancy along interfaces of MoSi2 (C11b), in which the liner or cap changes"], "method": "Plane-wave PAW r²SCAN, at a cutoff of 510 eV, with no spin–orbit coupling, zero-point energy, tunnelling or entropy. The periodic cell has 204 sites and one defect, 9.0 Å from its images. Its size is fixed, as are the atoms at its second interface, 13.7 Å away through the MoSi2 and 9.2 Å on the other side. The perfect crystal's cell has 81 sites, and meshes that are about as dense. The perfect crystal's lowest form was also relaxed in r²SCAN in a cell of 432 sites. That changes its lowest energy by -0.51 eV in r²SCAN, -0.42 eV in PBEsol and -0.42 eV in RPBE, and the segregation energies count from there. The perfect crystal's barriers are still the smaller cell's. A learned potential proposed the defect's forms and the hops between them, some of several atoms at once, from 4.5 Å into the MoSi2, where heights are negative, to 1.0 Å beyond the interface. An optimiser of ours then relaxed on r²SCAN's forces the forms that might be lowest, and the forms and saddles of the lowest routes, aiming at 0.03 eV/Å, on 4 k-points and with a Gaussian smearing of 0.25 eV. Those runs had no spin. Each relaxed hop was traced from end to end, in steps that move no atom by more than about 1 Å, so a short one may have no points but its ends and its top. No frequencies were calculated. Each energy is a single point on 22 k-points, with a search for lower electronic states, extrapolated from a smearing of 0.15 eV. There the program solves a few k-points and interpolates to the rest, and the search's trials take a coarser mesh. The other methods are such single points on r²SCAN's deciding structures, on 22 k-points, scaled to their own volume of MoSi2: PBEsol (480 eV, lengths × 0.9978) and RPBE (480 eV, lengths × 1.0101). Lengths, charges and moments are r²SCAN's. A route is a chain of hops that carries the defect on without end, at least partly along the named direction, and its migration barrier is its highest point over that defect's lowest form. Either element could hop into the vacancy, making antisites near it (up to three in the search's starts), so the defect is any such group that lacks one Si atom, and it travels whole. Routes that need a second vacancy are left out. The clean interface has the crystal's composition, and a strongly bound defect may mean that a real one doesn't. Each migration barrier counts from the lowest state in its own cell, so where the interface binds the mover it can have a higher one than the crystal and still carry more.", "known_errors": "In random cases without a gap, a second search, twice as hard and on another potential, changed the easiest direction's value by 0.03 eV on average (2% of the mean value), and by over 0.1 eV in 4 of 32, and the other direction's by 0.02 eV on average (1% of the mean value), and by over 0.1 eV in 3 of 32. In tests, mostly of metals' grain boundaries, a new search in a cell of about twice the area changed the easiest direction's value by 0.15 eV on average (8% of the mean value), and by over 0.1 eV in 7 of 12, and the other direction's by 0.13 eV on average (6% of the mean value), and by over 0.1 eV in 3 of 11. One ordered boundary or interface at 0 K isn't a real one, which is more disordered and has many routes. In MoSi2 and WSi2 a defect's energy can converge slowly with the cell's size. So a weak binding's sign may differ at a lower coverage. ", "lab_check": "This sort missed its lab check, of activation energies along wires' interfaces. Differences between liners or caps were off by 0.39 eV, or 128% of their measured size. Real liners and caps are often amorphous, and ours are crystals.", "clean_interface": {"method": "r²SCAN", "surface_cells_of_wire_and_partner": [6, 12], "angle_between_their_shortest_lattice_vectors_deg": 1.7, "wire_strain_percent": 0, "partner_principal_strains_percent": [2.7, -3.8], "wire_thickness_A": 13.7, "partner_thickness_A": 9.2, "wire_atoms_in_a_full_layer": 18, "wire_atoms_added_at_the_interface": 0, "wires_outer_layers": [{"atoms": 18, "spacing_from_the_partners_first_layer_A": 2.57}], "pairs_across_the_interface": {"Mo-N": {"shortest_A": 2.45, "within_2.7_A": {"pairs_per_nm2": 3.8, "mean_A": 2.54}}, "Mo-Ti": {"shortest_A": 2.78, "within_3.77_A": {"pairs_per_nm2": 16.9, "mean_A": 3.21}}, "Si-N": {"shortest_A": 2.71}, "Si-Ti": {"shortest_A": 2.65, "within_3.25_A": {"pairs_per_nm2": 18.8, "mean_A": 2.9}}}, "work_of_separation_J_m2": 1.18, "work_of_parting_one_layer_within_the_wire_J_m2": 3.23, "found_by": "learned potentials' searches over translations and the number of the wire's formula units, with the lowest forms relaxed in r²SCAN. The orientation and termination were chosen, and the interface was kept sharp."}, "in_the_perfect_crystal": [{"defect": "the Si vacancy", "searched": {"PET-MAD": {"starts": 283, "forms": 243, "paths": 24}, "r²SCAN": {"forms": 8, "paths": 1}}, "forms": [{"form": "A", "emptiest_Si_site_before_it_was_emptied": {"neighbours_A": {"Si": [2.58, 2.63, 2.63, 2.63, 2.63, 3.2, 3.2, 3.2, 3.2], "Mo": [2.6, 2.6, 2.6, 2.6, 2.62]}, "next_atom_beyond_those_A": 4.11, "Voronoi_volume_A3": 13.4}, "nearest_atom_to_that_site_now_A": 2.46, "over_the_lowest_form_eV": {"r²SCAN": 0.0}}, {"form": "B", "antisites": ["Mo on Si, 2.6 Å from the empty site"], "element_of_the_empty_site": "Mo", "emptiest_Mo_site_before_it_was_emptied": {"neighbours_A": {"Si": [2.6, 2.6, 2.6, 2.6, 2.6, 2.6, 2.6, 2.6, 2.62, 2.62], "Mo": [3.2, 3.2, 3.2, 3.2]}, "next_atom_beyond_those_A": 4.14, "Voronoi_volume_A3": 13.3}, "nearest_atom_to_that_site_now_A": 2.0, "over_the_lowest_form_eV": {"r²SCAN": 3.05}}, {"form": "C", "antisites": ["Si on Mo, 2.6 Å from the empty site"], "atoms_between_sites": ["Mo"], "element_of_the_empty_site": "Si", "emptiest_Si_site_before_it_was_emptied": {"neighbours_A": {"Si": [2.58, 2.63, 2.63, 2.63, 2.63, 3.2, 3.2, 3.2, 3.2], "Mo": [2.6, 2.6, 2.6, 2.6, 2.62]}, "next_atom_beyond_those_A": 4.11, "Voronoi_volume_A3": 13.4}, "nearest_atom_to_that_site_now_A": 1.92, "host_atoms_well_off_their_sites": 1, "over_the_lowest_form_eV": {"r²SCAN": 3.39}}, {"form": "D", "antisites": ["Si on Mo, 2.6 Å from the empty site"], "atoms_between_sites": ["Mo"], "element_of_the_empty_site": "Si", "emptiest_Si_site_before_it_was_emptied": {"neighbours_A": {"Si": [2.58, 2.63, 2.63, 2.63, 2.63, 3.2, 3.2, 3.2, 3.2], "Mo": [2.6, 2.6, 2.6, 2.6, 2.62]}, "next_atom_beyond_those_A": 4.11, "Voronoi_volume_A3": 13.4}, "nearest_atom_to_that_site_now_A": 1.8, "host_atoms_well_off_their_sites": 1, "over_the_lowest_form_eV": {"r²SCAN": 4.11}}, {"form": "E", "antisites": ["Si on Mo, 2.6 Å from the empty site"], "atoms_between_sites": ["Mo"], "element_of_the_empty_site": "Si", "emptiest_Si_site_before_it_was_emptied": {"neighbours_A": {"Si": [2.58, 2.63, 2.63, 2.63, 2.63, 3.2, 3.2, 3.2, 3.2], "Mo": [2.6, 2.6, 2.6, 2.6, 2.62]}, "next_atom_beyond_those_A": 4.11, "Voronoi_volume_A3": 13.4}, "nearest_atom_to_that_site_now_A": 1.94, "over_the_lowest_form_eV": {"r²SCAN": 4.12}}, {"form": "F", "antisites": ["Si on Mo, 2.6 Å from the empty site"], "atoms_between_sites": ["Mo"], "element_of_the_empty_site": "Si", "emptiest_Si_site_before_it_was_emptied": {"neighbours_A": {"Si": [2.58, 2.63, 2.63, 2.63, 2.63, 3.2, 3.2, 3.2, 3.2], "Mo": [2.6, 2.6, 2.6, 2.6, 2.62]}, "next_atom_beyond_those_A": 4.11, "Voronoi_volume_A3": 13.4}, "nearest_atom_to_that_site_now_A": 2.16, "over_the_lowest_form_eV": {"r²SCAN": 4.24}}, {"form": "G", "antisites": ["Mo on Si, 3.2 Å from the empty site", "Si on Mo, 2.6 Å from the empty site"], "element_of_the_empty_site": "Si", "emptiest_Si_site_before_it_was_emptied": {"neighbours_A": {"Si": [2.58, 2.63, 2.63, 2.63, 2.63, 3.2, 3.2, 3.2, 3.2], "Mo": [2.6, 2.6, 2.6, 2.6, 2.62]}, "next_atom_beyond_those_A": 4.11, "Voronoi_volume_A3": 13.4}, "nearest_atom_to_that_site_now_A": 2.49, "over_the_lowest_form_eV": {"r²SCAN": 4.43}}], "main_hops": [{"hop": 1, "between_forms": ["A", "A"], "atoms_that_move_A": [["Si", 2.36]], "Si_at_the_top": {"neighbours_A": {"Mo": [2.36, 2.36], "Si": [2.53, 2.53, 2.66, 2.66]}, "next_atom_beyond_those_A": 3.14, "Voronoi_volume_A3": 16.4, "Bader_charge_e": 0.08}, "top_over_its_two_ends_eV": {"r²SCAN": [0.58, 0.58]}, "top_over_the_lowest_form_eV": {"r²SCAN": 0.58}}], "lowest_route_in_any_direction": {"hops_in_a_repeat": 2, "repeat_A": 3.2, "highest_hop": 1, "migration_barrier_eV": {"r²SCAN": 0.58, "PBEsol": 0.59, "RPBE": 0.53}}}], "at_the_interface": [{"defect": "the Si vacancy", "searched": {"PET-MAD": {"starts": 794, "forms": 265, "paths": 95}, "r²SCAN": {"forms": 8, "paths": 4, "further_tops_looked_at": 5}}, "forms": [{"form": "A", "emptiest_Si_site_before_it_was_emptied": {"height_A": -1.26, "neighbours_A": {"Si": [2.48, 2.6, 2.61, 2.78, 3.14, 3.24], "Mo": [2.58, 2.6, 2.61, 2.67], "Ti": [2.68, 2.89], "N": [2.94, 3.1]}, "next_atom_beyond_those_A": 3.81, "Voronoi_volume_A3": 13.6}, "nearest_atom_to_that_site_now_A": 2.21, "over_the_lowest_form_eV": {"r²SCAN": 0.0}}, {"form": "B", "emptiest_Si_site_before_it_was_emptied": {"height_A": -1.26, "neighbours_A": {"Si": [2.48, 2.6, 2.61, 2.78, 3.14, 3.24], "Mo": [2.58, 2.6, 2.61, 2.67], "Ti": [2.68, 2.89], "N": [2.94, 3.1]}, "next_atom_beyond_those_A": 3.81, "Voronoi_volume_A3": 13.6}, "nearest_atom_to_that_site_now_A": 1.42, "host_atoms_well_off_their_sites": 1, "over_the_lowest_form_eV": {"r²SCAN": 0.0}}, {"form": "C", "emptiest_Si_site_before_it_was_emptied": {"height_A": -1.41, "neighbours_A": {"Mo": [2.51, 2.53, 2.57, 2.6], "Si": [2.52, 2.55, 2.57, 2.73], "Ti": [2.65]}, "next_atom_beyond_those_A": 3.08, "Voronoi_volume_A3": 13.7}, "nearest_atom_to_that_site_now_A": 2.07, "over_the_lowest_form_eV": {"r²SCAN": 0.22}}, {"form": "D", "emptiest_Si_site_before_it_was_emptied": {"height_A": -1.33, "neighbours_A": {"Si": [2.55, 2.58, 2.6, 2.69, 3.12, 3.16], "Mo": [2.55, 2.59, 2.6, 2.63], "Ti": [2.87, 3.17], "N": [2.89]}, "next_atom_beyond_those_A": 3.34, "Voronoi_volume_A3": 14.0}, "nearest_atom_to_that_site_now_A": 2.47, "over_the_lowest_form_eV": {"r²SCAN": 0.25}}, {"form": "E", "emptiest_Si_site_before_it_was_emptied": {"height_A": -1.41, "neighbours_A": {"Mo": [2.51, 2.53, 2.57, 2.6], "Si": [2.52, 2.55, 2.57, 2.73], "Ti": [2.65]}, "next_atom_beyond_those_A": 3.08, "Voronoi_volume_A3": 13.7}, "nearest_atom_to_that_site_now_A": 2.4, "over_the_lowest_form_eV": {"r²SCAN": 0.31}}, {"form": "F", "emptiest_Si_site_before_it_was_emptied": {"height_A": -1.31, "neighbours_A": {"Mo": [2.53, 2.58, 2.6, 2.63], "Si": [2.57, 2.58, 2.58, 2.78], "N": [2.74], "Ti": [2.79]}, "next_atom_beyond_those_A": 3.1, "Voronoi_volume_A3": 13.9}, "nearest_atom_to_that_site_now_A": 2.47, "over_the_lowest_form_eV": {"r²SCAN": 0.37}}, {"form": "G", "emptiest_Si_site_before_it_was_emptied": {"height_A": -1.19, "neighbours_A": {"Si": [2.56, 2.57, 2.58, 2.67], "Mo": [2.64, 2.64, 2.66, 2.68], "N": [2.71], "Ti": [2.9]}, "next_atom_beyond_those_A": 3.2, "Voronoi_volume_A3": 14.2}, "nearest_atom_to_that_site_now_A": 2.36, "over_the_lowest_form_eV": {"r²SCAN": 0.39}}, {"form": "H", "emptiest_Si_site_before_it_was_emptied": {"height_A": -1.21, "neighbours_A": {"Si": [2.57, 2.58, 2.62, 2.69, 3.17, 3.29], "Mo": [2.57, 2.64, 2.67, 2.68], "Ti": [2.67, 3.19], "N": [2.97, 3.26]}, "next_atom_beyond_those_A": 3.67, "Voronoi_volume_A3": 14.2}, "nearest_atom_to_that_site_now_A": 2.33, "over_the_lowest_form_eV": {"r²SCAN": 0.79}}], "main_hops": [{"hop": 1, "between_forms": ["A", "A"], "atoms_that_move_A": [["Si", 1.95]], "Si_at_the_top": {"height_A": -1.47, "neighbours_A": {"Si": [2.43, 2.52], "Mo": [2.48, 2.53]}, "next_atom_beyond_those_A": 2.8, "Voronoi_volume_A3": 17.8, "Bader_charge_e": -0.08}, "top_over_its_two_ends_eV": {"r²SCAN": [0.12, 0.12]}, "top_over_the_lowest_form_eV": {"r²SCAN": 0.12}}, {"hop": 2, "between_forms": ["G", "F"], "atoms_that_move_A": [["Si", 2.32]], "Si_at_the_top": {"height_A": -1.33, "neighbours_A": {"Mo": [2.42, 2.5, 2.75], "Si": [2.49, 2.69, 2.87], "N": [2.75]}, "next_atom_beyond_those_A": 3.11, "Voronoi_volume_A3": 17.1, "Bader_charge_e": 0.01}, "top_over_its_two_ends_eV": {"r²SCAN": [0.06, 0.08]}, "top_over_the_lowest_form_eV": {"r²SCAN": 0.45}}, {"hop": 3, "between_forms": ["A", "F"], "atoms_that_move_A": [["Si", 2.61]], "Si_at_the_top": {"height_A": -1.51, "neighbours_A": {"Si": [2.37, 2.62, 2.76], "Mo": [2.42, 2.47, 2.65], "Ti": [2.82]}, "next_atom_beyond_those_A": 3.04, "Voronoi_volume_A3": 16.5, "Bader_charge_e": -0.19}, "top_over_its_two_ends_eV": {"r²SCAN": [0.61, 0.24]}, "top_over_the_lowest_form_eV": {"r²SCAN": 0.61}}, {"hop": 4, "between_forms": ["G", "G"], "atoms_that_move_A": [["Si", 2.16]], "Si_at_the_top": {"height_A": -1.0, "neighbours_A": {"Mo": [2.48, 2.49, 2.52], "Ti": [2.77, 2.77], "N": [2.9, 2.9]}, "next_atom_beyond_those_A": 3.31, "Voronoi_volume_A3": 17.8, "Bader_charge_e": -0.24}, "top_over_its_two_ends_eV": {"r²SCAN": [0.32, 0.32]}, "top_over_the_lowest_form_eV": {"r²SCAN": 0.71}}], "lowest_route_along_[-111]": {"hops_in_a_repeat": 6, "repeat_A": {"[-111]": 2.29, "the normal to [-111]": 11.76}, "highest_hop": 4, "migration_barrier_eV": {"r²SCAN": 0.71, "PBEsol": 0.83, "RPBE": 0.64}}, "lowest_route_along_the_normal_to_[-111]": {"hops_in_a_repeat": 6, "repeat_A": {"[-111]": 2.29, "the normal to [-111]": 11.76}, "highest_hop": 4, "migration_barrier_eV": {"r²SCAN": 0.71, "PBEsol": 0.83, "RPBE": 0.64}}}], "result": {"in the perfect crystal": {"migration_barrier_eV": {"r²SCAN": 0.58, "PBEsol": 0.59, "RPBE": 0.53}}, "along [-111]": {"migration_barrier_eV": {"r²SCAN": 0.71, "PBEsol": 0.83, "RPBE": 0.64}}, "along the normal to [-111]": {"migration_barrier_eV": {"r²SCAN": 0.71, "PBEsol": 0.83, "RPBE": 0.64}}, "segregation_energy_eV_negative_if_bound": {"r²SCAN": -1.52, "PBEsol": -1.52, "RPBE": -1.32}, "easiest_top_over_the_lowest_state_in_the_perfect_crystal_eV": {"r²SCAN": -0.81, "PBEsol": -0.69, "RPBE": -0.67}, "easiest_direction_less_the_perfect_crystal_eV": {"r²SCAN": 0.13, "PBEsol": 0.24, "RPBE": 0.11}, "agreement": "The methods agree on the sign. In r²SCAN, PBEsol and RPBE the migration barrier is higher along the interface. They span 0.13 eV, or 54% of the largest.", "with_the_segregation_energy_counted": {"about": "That difference plus the segregation energy is the change in the activation energy of the flux that this defect carries, while it's dilute and in equilibrium with the perfect crystal. A strongly bound one soon fills its sites, and then gains less. Another defect may carry more.", "easiest_direction_less_the_perfect_crystal_eV": {"r²SCAN": -1.39, "PBEsol": -1.28, "RPBE": -1.2}, "agreement": "The methods agree on the sign. In r²SCAN, PBEsol and RPBE that flux has a lower activation energy along the interface. They span 0.19 eV, or 14% of the largest."}, "log10_rates": {"about": "The common logarithm of (kT/h) exp(−E/kT), per second, with that migration barrier as E. The prefactor is assumed, and entropies and correlation are left out, so it may be off by a few powers of ten. It's for a defect that is already there.", "at_100_C": {"easiest direction": {"r²SCAN": 3.3, "PBEsol": 1.7, "RPBE": 4.2, "spread": 2.5}, "perfect crystal": {"r²SCAN": 5.1, "PBEsol": 4.9, "RPBE": 5.7, "spread": 0.8}}, "at_400_C": {"easiest direction": {"r²SCAN": 7.8, "PBEsol": 6.9, "RPBE": 8.4, "spread": 1.5}, "perfect crystal": {"r²SCAN": 8.8, "PBEsol": 8.7, "RPBE": 9.2, "spread": 0.5}}}}, "structures": {"of": "the Si vacancy, at the interface, relaxed in r²SCAN", "cell_A": [[9.0347, 0.0, 0.0], [-2.2909, 11.755, 0.0], [0.0, 0.0, 22.8702]], "interface_at_z_A": 11.44, "symbols": "Mo Mo Mo Mo Mo Mo Ti N Ti N Ti N Ti N Ti N Ti N Ti N Ti N Ti N Ti N Ti N Ti N Si Si Si Si Si Si Si Si Si Si Si Si Mo Mo Mo Mo Mo Mo Mo Mo Mo Mo Mo Mo Mo Mo Mo Mo Mo Mo Mo Mo Mo Mo Mo Mo Mo Mo Mo Mo Mo Mo Ti N Ti N Ti N Ti N Ti N Ti N Ti N Ti N Ti N Ti N Ti N Ti N Ti N Ti N Ti N Ti N Ti N Ti N Ti N Ti N Ti N Ti N Ti N Ti N Ti N Ti N Ti N Ti N Ti N Ti N Ti N Ti N Ti N Ti N Ti N Ti N Si Si Si Si Si Si Si Si Si Si Si Si Si Si Si Si Si Si Si Si Si Si Si Si Si Si Si Si Si Si Si Si Si Si Si Si Si Si Si Si Si Si Si Si Si Si Si Si Si Si Si Si Si Si Si Si Si Si Si", "lowest_form_A": [[-1.86, 11.31, 21.63], [2.78, 11.27, 21.72], [2.75, 3.39, 21.63], [0.45, 7.35, 21.88], [7.16, 3.44, 21.72], [4.96, 7.35, 21.97], [1.74, 4.43, 19.09], [0.23, 2.97, 19.02], [1.59, 1.47, 19.49], [-2.27, 11.72, 19.24], [-0.84, 10.27, 19.09], [6.53, 8.81, 19.05], [-1.04, 7.37, 19.09], [6.38, 5.88, 19.01], [7.87, 4.49, 19.14], [6.28, 2.97, 19.23], [7.77, 1.58, 19.3], [3.65, 11.73, 19.23], [5.1, 10.34, 19.16], [3.55, 8.82, 19.01], [4.96, 7.35, 19.36], [3.4, 5.89, 19.05], [4.83, 4.37, 19.16], [3.17, 2.99, 19.24], [4.45, 1.37, 19.3], [0.66, 11.74, 19.02], [2.06, 10.21, 19.14], [0.54, 8.8, 19.04], [1.94, 7.34, 19.09], [0.35, 5.9, 19.04], [2.81, 0.73, 21.7], [0.38, 2.22, 21.7], [7.23, 0.85, 21.84], [4.99, 2.1, 21.84], [4.94, 4.86, 21.77], [2.68, 6.05, 21.71], [2.72, 8.62, 21.72], [0.43, 9.92, 21.66], [0.46, 4.78, 21.66], [7.21, 6.08, 21.72], [7.25, 8.65, 21.71], [4.99, 9.84, 21.77], [-0.68, 9.34, 1.13], [3.83, 9.34, 1.16], [3.84, 1.46, 1.1], [1.58, 5.36, 1.13], [8.38, 1.49, 1.1], [6.1, 5.36, 1.16], [0.45, 7.35, 3.4], [4.97, 7.35, 3.41], [2.69, 11.28, 3.38], [2.72, 3.42, 3.38], [-1.82, 11.28, 3.38], [7.24, 3.42, 3.38], [1.58, 5.39, 5.67], [6.11, 5.39, 5.65], [3.83, 9.32, 5.65], [3.85, 1.46, 5.64], [-0.68, 9.32, 5.67], [8.38, 1.47, 5.66], [2.74, 3.42, 7.88], [7.25, 3.41, 7.88], [4.97, 7.36, 7.92], [2.68, 11.29, 7.88], [0.44, 7.36, 7.95], [-1.81, 11.3, 7.94], [4.04, 1.41, 10.32], [8.17, 1.46, 10.31], [6.09, 5.37, 10.04], [3.84, 9.31, 10.04], [1.58, 5.34, 10.24], [-0.68, 9.44, 10.25], [6.52, 8.85, 12.68], [4.96, 7.35, 12.89], [6.41, 5.96, 12.73], [4.78, 4.38, 12.83], [6.29, 3.03, 12.58], [4.56, 1.45, 12.59], [3.62, 11.66, 12.6], [2.09, 10.27, 12.82], [3.51, 8.73, 12.71], [1.98, 7.36, 12.84], [3.4, 5.86, 12.71], [1.77, 4.46, 12.6], [3.16, 2.96, 12.72], [1.6, 1.51, 12.82], [0.63, 11.71, 12.49], [-0.88, 10.2, 12.65], [0.55, 8.8, 12.82], [-1.09, 7.34, 12.85], [0.35, 5.91, 12.82], [7.82, 4.43, 12.82], [0.24, 3.01, 12.66], [7.67, 1.5, 12.59], [0.07, 0.01, 12.6], [5.16, 10.32, 12.82], [4.96, 7.35, 14.86], [3.38, 5.87, 14.85], [4.81, 4.39, 14.86], [3.19, 2.94, 14.84], [4.61, 1.47, 14.79], [3.0, 0.01, 14.82], [2.14, 10.32, 14.86], [0.53, 8.82, 14.86], [1.97, 7.36, 14.9], [0.36, 5.88, 14.86], [1.79, 4.41, 14.86], [0.18, 2.93, 14.82], [1.59, 1.46, 14.82], [9.03, 0.01, 14.82], [-0.89, 10.31, 14.87], [6.55, 8.84, 14.85], [-1.08, 7.35, 14.9], [6.38, 5.87, 14.85], [7.77, 4.38, 14.87], [6.2, 2.92, 14.82], [7.61, 1.46, 14.76], [6.01, 0.02, 14.82], [5.13, 10.31, 14.85], [3.55, 8.84, 14.85], [3.41, 5.9, 17.02], [1.79, 4.41, 17.0], [3.19, 2.92, 17.0], [1.59, 1.47, 17.0], [3.01, 0.05, 17.01], [-0.89, 10.3, 16.99], [0.53, 8.83, 16.96], [-1.06, 7.36, 17.01], [0.36, 5.87, 16.96], [7.8, 4.4, 17.02], [0.17, 2.9, 17.0], [7.62, 1.47, 17.04], [9.03, 0.02, 17.02], [5.14, 10.31, 17.04], [6.52, 8.81, 17.02], [4.96, 7.35, 17.02], [6.37, 5.89, 17.01], [4.79, 4.39, 17.04], [6.21, 2.92, 17.05], [4.6, 1.48, 17.04], [6.01, 0.02, 17.04], [2.12, 10.3, 17.02], [3.57, 8.82, 17.01], [1.96, 7.34, 17.01], [1.59, 10.6, 1.08], [1.58, 0.16, 1.07], [6.12, 10.63, 1.08], [6.11, 0.14, 1.13], [6.12, 2.8, 1.13], [3.82, 4.07, 1.08], [3.82, 6.7, 1.18], [1.57, 8.0, 1.13], [1.61, 2.78, 1.08], [-0.69, 4.1, 1.08], [-0.67, 6.7, 1.13], [6.11, 8.0, 1.17], [2.72, 8.66, 3.4], [0.43, 9.96, 3.39], [7.24, 8.67, 3.4], [4.95, 9.96, 3.39], [7.26, 0.83, 3.39], [4.96, 2.12, 3.39], [4.98, 4.74, 3.39], [2.69, 6.03, 3.41], [2.73, 0.82, 3.39], [0.46, 2.13, 3.39], [0.46, 4.74, 3.39], [7.22, 6.04, 3.4], [3.85, 6.7, 5.67], [1.56, 8.0, 5.67], [-0.66, 6.7, 5.67], [6.09, 8.0, 5.68], [6.11, 10.63, 5.65], [6.11, 0.16, 5.64], [6.12, 2.79, 5.64], [3.82, 4.07, 5.68], [1.57, 10.62, 5.64], [1.59, 0.17, 5.66], [1.6, 2.78, 5.65], [-0.67, 4.08, 5.66], [4.96, 4.75, 7.89], [2.69, 6.03, 7.98], [0.5, 4.71, 7.98], [7.23, 6.04, 7.93], [7.24, 8.68, 7.99], [4.96, 9.95, 7.89], [7.26, 0.84, 7.9], [4.96, 2.11, 7.9], [2.7, 8.65, 7.93], [0.42, 9.97, 7.95], [2.74, 0.86, 7.98], [0.47, 2.14, 8.04], [6.07, 2.89, 9.99], [3.8, 4.01, 10.07], [-0.7, 4.07, 10.13], [-0.67, 6.7, 10.25], [6.11, 7.93, 10.21], [6.08, 10.63, 10.1], [6.13, 0.08, 9.99], [3.83, 6.74, 10.2], [1.56, 7.94, 10.25], [1.64, 10.55, 10.14], [1.52, 0.5, 10.16]], "top_of_the_easiest_route_A": [[-1.86, 11.31, 21.63], [2.78, 11.27, 21.72], [2.75, 3.39, 21.63], [0.45, 7.35, 21.88], [7.16, 3.44, 21.72], [4.96, 7.35, 21.97], [1.74, 4.43, 19.09], [0.23, 2.97, 19.02], [1.59, 1.47, 19.49], [-2.27, 11.72, 19.24], [-0.84, 10.27, 19.09], [6.53, 8.81, 19.05], [-1.04, 7.37, 19.09], [6.38, 5.88, 19.01], [7.87, 4.49, 19.14], [6.28, 2.97, 19.23], [7.77, 1.58, 19.3], [3.65, 11.73, 19.23], [5.1, 10.34, 19.16], [3.55, 8.82, 19.01], [4.96, 7.35, 19.36], [3.4, 5.89, 19.05], [4.83, 4.37, 19.16], [3.17, 2.99, 19.24], [4.45, 1.37, 19.3], [0.66, 11.74, 19.02], [2.06, 10.21, 19.14], [0.54, 8.8, 19.04], [1.94, 7.34, 19.09], [0.35, 5.9, 19.04], [2.81, 0.73, 21.7], [0.38, 2.22, 21.7], [7.23, 0.85, 21.84], [4.99, 2.1, 21.84], [4.94, 4.86, 21.77], [2.68, 6.05, 21.71], [2.72, 8.62, 21.72], [0.43, 9.92, 21.66], [0.46, 4.78, 21.66], [7.21, 6.08, 21.72], [7.25, 8.65, 21.71], [4.99, 9.84, 21.77], [-0.68, 9.34, 1.14], [3.83, 9.34, 1.16], [3.84, 1.46, 1.1], [1.58, 5.36, 1.14], [8.38, 1.49, 1.1], [6.1, 5.36, 1.16], [0.45, 7.35, 3.41], [4.96, 7.35, 3.42], [2.69, 11.28, 3.38], [2.72, 3.42, 3.37], [-1.82, 11.28, 3.38], [7.24, 3.42, 3.38], [1.58, 5.38, 5.68], [6.1, 5.39, 5.66], [3.83, 9.32, 5.66], [3.84, 1.48, 5.64], [-0.69, 9.32, 5.68], [8.38, 1.47, 5.64], [2.7, 3.4, 7.91], [7.24, 3.4, 7.89], [4.96, 7.35, 7.93], [2.69, 11.3, 7.89], [0.45, 7.35, 7.92], [-1.81, 11.31, 7.91], [3.92, 1.42, 10.24], [8.3, 1.53, 10.24], [5.98, 5.32, 10.09], [3.95, 9.38, 10.09], [1.64, 5.17, 10.3], [-0.74, 9.53, 10.3], [6.5, 8.84, 12.66], [4.96, 7.35, 12.9], [6.43, 5.98, 12.73], [4.8, 4.39, 12.78], [6.37, 3.06, 12.63], [4.53, 1.43, 12.59], [3.56, 11.64, 12.63], [2.08, 10.25, 12.82], [3.5, 8.72, 12.73], [2.0, 7.37, 12.88], [3.43, 5.86, 12.66], [1.79, 4.51, 12.66], [3.12, 2.94, 12.59], [1.59, 1.47, 12.81], [0.62, 11.69, 12.51], [-0.89, 10.19, 12.65], [0.55, 8.79, 12.8], [-1.1, 7.33, 12.88], [0.35, 5.92, 12.8], [7.85, 4.45, 12.82], [0.27, 3.01, 12.51], [7.7, 1.51, 12.59], [0.06, 0.01, 12.59], [5.13, 10.31, 12.78], [4.96, 7.35, 14.87], [3.38, 5.86, 14.85], [4.8, 4.39, 14.84], [3.19, 2.94, 14.81], [4.61, 1.49, 14.79], [2.99, 0.01, 14.82], [2.15, 10.32, 14.87], [0.53, 8.82, 14.86], [1.97, 7.35, 14.9], [0.37, 5.88, 14.86], [1.8, 4.41, 14.86], [0.19, 2.94, 14.82], [1.59, 1.47, 14.79], [9.03, 0.01, 14.81], [-0.9, 10.29, 14.85], [6.55, 8.84, 14.85], [-1.08, 7.35, 14.9], [6.38, 5.86, 14.86], [7.78, 4.38, 14.87], [6.21, 2.93, 14.82], [7.61, 1.46, 14.79], [6.01, 0.02, 14.82], [5.13, 10.31, 14.84], [3.55, 8.84, 14.86], [3.42, 5.89, 17.02], [1.79, 4.41, 16.99], [3.19, 2.92, 17.01], [1.59, 1.47, 17.0], [3.01, 0.05, 17.01], [-0.9, 10.3, 16.99], [0.53, 8.83, 16.96], [-1.06, 7.36, 17.02], [0.36, 5.87, 16.96], [7.81, 4.4, 17.02], [0.17, 2.9, 17.01], [7.62, 1.47, 17.04], [9.03, 0.03, 17.01], [5.14, 10.31, 17.04], [6.51, 8.81, 17.02], [4.96, 7.35, 17.02], [6.37, 5.89, 17.01], [4.79, 4.39, 17.04], [6.21, 2.92, 17.02], [4.6, 1.48, 17.04], [6.01, 0.03, 17.02], [2.12, 10.3, 17.02], [3.56, 8.81, 17.01], [1.96, 7.34, 17.02], [1.59, 10.6, 1.08], [1.58, 0.16, 1.07], [6.11, 10.63, 1.08], [6.1, 0.14, 1.13], [6.12, 2.8, 1.13], [3.82, 4.08, 1.08], [3.82, 6.7, 1.18], [1.57, 8.0, 1.13], [1.6, 2.79, 1.07], [-0.69, 4.1, 1.08], [-0.67, 6.7, 1.13], [6.11, 8.0, 1.18], [2.71, 8.66, 3.41], [0.43, 9.96, 3.39], [7.24, 8.67, 3.41], [4.95, 9.95, 3.4], [7.26, 0.83, 3.38], [4.96, 2.12, 3.38], [4.98, 4.75, 3.4], [2.69, 6.04, 3.41], [2.73, 0.82, 3.38], [0.46, 2.13, 3.38], [0.46, 4.75, 3.39], [7.22, 6.04, 3.41], [3.84, 6.71, 5.69], [1.57, 8.0, 5.7], [-0.67, 6.7, 5.7], [6.09, 8.0, 5.69], [6.1, 10.62, 5.64], [6.1, 0.16, 5.64], [6.12, 2.79, 5.64], [3.83, 4.08, 5.64], [1.58, 10.61, 5.66], [1.59, 0.16, 5.64], [1.6, 2.78, 5.64], [-0.68, 4.09, 5.66], [4.96, 4.76, 7.89], [2.69, 6.03, 8.01], [0.46, 4.75, 7.97], [7.22, 6.06, 8.04], [7.24, 8.67, 8.01], [4.97, 9.94, 7.89], [7.26, 0.84, 7.89], [4.96, 2.11, 7.89], [2.71, 8.64, 8.04], [0.43, 9.95, 7.97], [2.75, 0.81, 7.92], [0.44, 2.14, 7.92], [6.09, 2.81, 10.02], [3.86, 4.01, 10.07], [1.61, 2.68, 10.14], [-0.79, 4.29, 10.16], [6.2, 7.85, 10.19], [6.07, 10.7, 10.07], [6.13, 0.14, 10.02], [3.73, 6.85, 10.19], [0.45, 7.35, 10.44], [1.69, 10.41, 10.16], [1.57, 0.26, 10.14]]}, "run_times": ["search for forms and paths on the learned potential PET-MAD (203 atoms): 8,399 s on 16 vCPUs (AMD EPYC).", "r²SCAN relaxations of forms, paths and saddles in the DFT code, 16 runs (80 to 203 atoms): 199 to 3,961 s each on 8 vCPUs (AMD EPYC).", "search for forms and paths on the learned potential PET-MAD, 6 runs (80 to 203 atoms): 3 to 1,062 s each on 8 vCPUs (AMD EPYC, Intel Xeon).", "r²SCAN single point, with a search for lower electronic states, in the DFT code, 13 runs (203 to 204 atoms): 47 to 61 s each on one H200.", "PBEsol stresses of the perfect crystal, for its lattice, in the DFT code (3 atoms): 20 s on 16 vCPUs (AMD EPYC).", "PBEsol single point, with a search for lower electronic states, in the DFT code, 3 runs (203 atoms): 26 to 37 s each on one H200.", "RPBE stresses of the perfect crystal, for its lattice, in the DFT code (3 atoms): 19 s on 16 vCPUs (AMD EPYC).", "RPBE single point, with a search for lower electronic states, in the DFT code, 4 runs (203 to 204 atoms): 26 to 32 s each on one H200.", "PBEsol single point, with a search for lower electronic states, in the DFT code, 3 runs (204 to 432 atoms): 24 to 35 s each on one H100.", "r²SCAN single point, with a search for lower electronic states, in the DFT code, 11 runs (80 to 81 atoms): 231 to 552 s each on 8 vCPUs (AMD EPYC, Intel Xeon).", "PBEsol single point, with a search for lower electronic states, in the DFT code, 5 runs (80 to 81 atoms): 68 to 224 s each on 8 vCPUs (AMD EPYC).", "RPBE single point, with a search for lower electronic states, in the DFT code, 5 runs (80 to 81 atoms): 96 to 201 s each on 8 vCPUs (AMD EPYC).", "r²SCAN relaxation (80 atoms): 115 s on 8 vCPUs (Intel Xeon).", "rev-vdW-DF2 stresses of the perfect crystal, for its lattice, in the DFT code (3 atoms): 36 s on 16 vCPUs (Intel Xeon).", "rev-vdW-DF2 single point, with a search for lower electronic states, in the DFT code, 2 runs (80 to 81 atoms): 86 to 112 s each on 8 vCPUs (AMD EPYC).", "r²SCAN relaxation (431 atoms): 16 s on one H100.", "r²SCAN single point, with a search for lower electronic states, in the DFT code, 2 runs (431 to 432 atoms): 56 to 69 s each on one H100.", "RPBE single point, with a search for lower electronic states, in the DFT code, 2 runs (431 to 432 atoms): 19 to 32 s each on one H100.", "rev-vdW-DF2 single point, with a search for lower electronic states, in the DFT code, 2 runs (431 to 432 atoms): 22 to 34 s each on one H100."]}